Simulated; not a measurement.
{"formula": "Gd3Mg2Au3In", "space_group": "Amm2", "property": "plasma frequency and Fermi velocity", "method": {"name": "r²SCAN", "program": "The DFT code and BoltzTraP2 26.3.1", "known_error": "In our tests on 28 metals, its plasma frequencies missed the measured ones by 13% in the median and were mostly too high, most of all in the magnets Fe and FeSn, at 1.7 and 2.6 times the measured."}, "notes": ["BoltzTraP2 interpolated the bands from 4426 irreducible k-points. The sums over the Fermi surface are at 300 K, without spin–orbit coupling. The plasma frequency is Drude's, unscreened. All electrons are taken to have one mean free path λ, which isn't calculated. Correlations that make electrons heavier are left out.", "These are the figures of the magnetic order that is given, and can change much with that order.", "The remaining notes are on the crystal's structure and ground state.", "r²SCAN can choose the wrong magnetic order in a metal."], "structure": {"cell": {"a": 4.097, "b": 13.161, "c": 7.716}, "sites": [["Gd", "2a", 0, 0, 0], ["Gd", "4d", 0, 0.2045, 0.3783], ["Mg", "4e", 0.5, 0.1228, 0.7072], ["Au", "2a", 0, 0, 0.5985], ["Au", "4e", 0.5, 0.17, 0.0806], ["In", "2b", 0.5, 0, 0.3356]], "relaxed_in": "r²SCAN", "starting_structure": "a guess, made by putting other elements into another crystal's structure, and relaxing or resizing it with learned potentials"}, "values": {"plasma_frequency_eV": 2.28, "rms_fermi_velocity_1e5_m_per_s": 2.69, "resistivity_times_mean_free_path_1e-16_ohm_m2": 31.1, "lowest_plasma_frequency_eV": 1.93, "highest_plasma_frequency_eV": 2.74, "resistivity_times_mean_free_path_along_best_axis_1e-16_ohm_m2": 22.5, "resistivity_times_mean_free_path_along_worst_axis_1e-16_ohm_m2": 41.5}, "ground_state": {"method": "r²SCAN", "program": "dft", "energy_above_hull_meV_per_atom": 0, "magnetic_order": "antiferromagnetic"}, "notes_on_the_results": {"notes": ["The plasma frequency is 2.74 eV along a, 2.09 along c and 1.93 along b, with a root mean square of 2.28. On their own k-mesh, these sums have 0.63 states per eV and atom at the Fermi level.", "The resistivity times λ is 22.5 × 10⁻¹⁶ Ω m² along a, 35.9 along c and 41.5 along b, with a harmonic mean of 31.1."]}, "run_times": {"this_property": ["r²SCAN single point with band energies, 21 runs (18 atoms, 240 k-points, spin-polarised): from 74 s (bands at 38 k-points) to 10 min (bands at 553 k-points) on 16 vCPUs, summing to 2.1 h.", "BoltzTraP2, band interpolation and Boltzmann transport, 5 runs (18 atoms, 18 bands): from 4 s (38 irreducible k-points) to 15 s (1,586 irreducible k-points) on 4 vCPUs (AMD EPYC), summing to 35 s.", "BoltzTraP2, band interpolation and Boltzmann transport (18 atoms, 18 bands, 4,426 irreducible k-points): 67 s on 32 vCPUs (Intel Xeon).", "Together these used 33 vCPU-hours."]}}